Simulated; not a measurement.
{"property": "nucleation of a metal on a surface: a small cluster, flat against heaped", "metal": "Rh", "atoms": 3, "substrate": "bare WC(0001), ending in W", "series": ["Rh clusters on bare WC(0001), ending in W, by the number of atoms", "Clusters of 3 atoms on bare WC(0001), ending in W, by the metal", "Clusters of 3 Rh atoms, by the substrate"], "slab": "The slab was cut from the bulk crystal, with 7 atomic layers, and W outermost on both sides. The lowest 3 are held at the bulk's places. Its cell has 84 atoms.", "method": "Plane-wave PAW DFT, with a dipole correction, a 3×3 k-mesh and 0.15 eV of Gaussian smearing, from which the energies are extrapolated to none. r²SCAN+rVV10 (cutoff 450 eV) chose the structures. RPBE (420 eV) and PBEsol (420 eV) relaxed those again wherever they give a value, with no wider search. All are on r²SCAN+rVV10's lattice. In the DFT code each final energy had a search for lower electronic states with collinear spins, which doesn't try every magnetic order. There is no spin–orbit, zero-point or thermal term, and no vibrations were calculated. The free atom is in each method's lowest state, which needn't be the real atom's.", "search": "The learned potentials PET-MAD-S v1.6.0 and PET-OMat-S v1.0.0 (with D3) and a third one relaxed 370 random, grown and altered starts, and any that split or came within 4.3 Å of its periodic image was dropped. r²SCAN+rVV10 at 450 eV on a 2×2 k-mesh shifted off Γ began to relax 11 of their low structures, and went on with 3, of which 2 had the full settings. A potential also chose some of the relaxations' steps, but every structure here ends on DFT's own forces (at most 0.06 eV/Å, or 0.08 in the other relaxed methods).", "definitions": "A cluster is heaped if an atom sits on top of others, or stands over 1.2 Å above one and clearly further from the slab, so an upright one counts. Any other is called flat, and can be tilted, puckered or even three-dimensional. Either may be a saddle. One under which a bond of the slab has parted counts apart, as reacted. Reactions, alloying and defects weren't searched for. But for their difference, the energies are of the lower of flat and heaped, and a positive binding is a gain.", "known_errors": "This method missed our own marks against measurements. In r²SCAN+rVV10, dimers' binding on metals had a median error of 47% (0.09 eV; always guessing the measured median gives 34%), too strong in 6 of 14, with the right sign in 10 of 11 changes over 0.1 eV. Lone atoms' binding, nearly all on metals, had a median error of 26% (0.53 eV; always guessing the measured median gives 15%), too strong in 21 of 26, with the right sign in 48 of 62 changes over 0.1 eV. Whether the flat cluster of six is the lower gave the observed wetting in 50 of 59 pairs, and wrongly said 'wets' in 9 and 'does not wet' in 0, while guessing that metals alone are wetted gets 50. No nitride, silica or passivated face was among these. A search of twice the effort from another seed, on 25 random pairs of this sort, ended over 0.1 eV lower for 8 of 129 structures and as much higher for 1 (by at most 1.2 eV, or 11% of that one's binding against free atoms). It found 6 forms that the first hadn't, and missed 3. With a denser mesh (and a metal one layer thicker) or a wider sheet, the binding per atom of 12 clusters of four against free atoms moved by at most 0.09 eV (2%). Heaped less flat moved by at most 0.11 eV (10% of its mean size), but for one case whose new search missed the lowest heap, by 2.0 eV.", "energies_eV": {"binding per atom, against lone adatoms": {"r²SCAN+rVV10": 0.21, "RPBE": 0.15, "PBEsol": 0.19}, "binding of the last atom, against a lone adatom": {"r²SCAN+rVV10": 0.52, "RPBE": 0.41, "PBEsol": 0.49}, "energy per atom over the bulk metal": {"r²SCAN+rVV10": -0.29, "RPBE": -0.49, "PBEsol": -0.25}, "binding per atom, against free atoms": {"r²SCAN+rVV10": 6.08, "RPBE": 5.48, "PBEsol": 6.93}}, "agreement_on_the_sign": {"binding per atom, against lone adatoms": "all 3 methods agree"}, "forms_not_found": {"heaped": "Of the heaped structures that r²SCAN+rVV10 followed, 3 became flat."}, "structures_in_r²SCAN+rVV10": {"surface_cell_ang": [[10.07, 0.0], [-5.04, 8.72]], "flat": {"shape": "a line", "raised_atoms": 0, "distances_between_neighbours_ang": [2.81, 2.81], "each_atom's_nearest_in_the_slab_ang": ["W 2.45, W 2.53, W 2.61", "W 2.49, W 2.56, W 2.56", "W 2.45, W 2.53, W 2.61"], "heights_over_the_clean_slab's_highest_atom_but_H_ang": [1.89, 1.9, 1.89], "largest_move_of_a_slab_atom_but_H_ang": 0.08, "bader_charge_e": -1.84, "atoms'_Hirshfeld_moments_muB": [0.0, 0.0, 0.0], "moment_of_the_cell_muB": 0.0, "work_function_eV": 4.08, "binding_within_the_cluster_lifted_off_and_frozen_eV": 2.98, "binding_of_that_frozen_cluster_to_the_slab_eV": 15.26, "distance_to_its_periodic_image_ang": 5.9, "atoms_from_its_middle_ang": ["Rh -2.42 1.43 0.00", "Rh -0.02 -0.04 0.01", "Rh 2.45 -1.38 0.00"], "nearest_slab_atoms_ang": ["W 3.32 -0.06 -1.86", "W -1.71 2.85 -1.86", "W 0.81 1.40 -1.85", "W -1.76 -0.16 -1.87", "W 0.74 -1.60 -1.87", "W -4.25 1.34 -1.87", "W 3.29 -3.01 -1.87", "C 2.46 -1.56 -3.24", "C -2.57 1.35 -3.24", "C -0.06 -0.11 -3.24"]}}, "lone_adatom": {"binding_against_the_free_atom_eV": {"r²SCAN+rVV10": 5.87, "RPBE": 5.33, "PBEsol": 6.73}, "in_r²SCAN+rVV10": {"each_atom's_nearest_in_the_slab_ang": ["W 2.50, W 2.50, W 2.50"], "heights_over_the_clean_slab's_highest_atom_but_H_ang": [1.86], "largest_move_of_a_slab_atom_but_H_ang": 0.05, "bader_charge_e": -0.65, "atoms'_Hirshfeld_moments_muB": [0.4], "moment_of_the_cell_muB": 1.1, "work_function_eV": 4.6}}, "free_atom's_unpaired_electrons": {"r²SCAN+rVV10": 3.0, "RPBE": 3.0, "PBEsol": 3.0}, "bulk_metal_cohesive_energy_eV": {"r²SCAN+rVV10": 5.79, "RPBE": 4.99, "PBEsol": 6.68}, "clean_slab_in_r²SCAN+rVV10": {"work_function_eV": 5.18}, "other_runs": "Those of the lone adatom, the clean slab and the other references are in this pair's record of two atoms, and each smaller cluster's in its own.", "run_times": ["relaxations with a learned potential, and not DFT, 3 runs (87 atoms): 1 to 13 s each on one shared H100.", "search for a cluster's structures on the learned potential PET-MAD-S v1.6.0 (87 atoms): 351 s on 8 vCPUs (AMD EPYC).", "search for a cluster's structures on the learned potential PET-OMat-S v1.0.0 (87 atoms): 649 s on 8 vCPUs (AMD EPYC).", "r²SCAN+rVV10 points of a first look at a cluster, in the DFT code, 4 runs (87 atoms): 182 to 519 s each on 8 vCPUs (AMD EPYC, Intel Xeon).", "r²SCAN+rVV10 points of a first look at a cluster (first steps chosen on PET-OMat-S v1.0.0, corrected to them), in the DFT code, 5 runs (87 atoms): 143 to 427 s each on 8 vCPUs (AMD EPYC, Intel Xeon).", "r²SCAN+rVV10 points of a first look at a cluster (first steps chosen on PET-MAD-S v1.6.0, corrected to them), in the DFT code, 2 runs (87 atoms): 170 to 320 s each on 8 vCPUs (AMD EPYC).", "r²SCAN+rVV10 points that relax a cluster, with the search for lower states (first steps chosen on PET-MAD-S v1.6.0, corrected to them), in the DFT code (87 atoms): 442 s on 16 vCPUs (AMD EPYC).", "r²SCAN+rVV10 points that relax a cluster, with the search for lower states (first steps chosen on PET-OMat-S v1.0.0, corrected to them), in the DFT code (87 atoms): 1,061 s on 16 vCPUs (AMD EPYC).", "r²SCAN+rVV10 points that relax a cluster (first steps chosen on PET-OMat-S v1.0.0, corrected to them), in the DFT code (87 atoms): 2,024 s on 8 vCPUs (Intel Xeon).", "RPBE points that relax a cluster, with the search for lower states (first steps chosen on PET-MAD-S v1.6.0, corrected to them), in the DFT code (87 atoms): 656 s on 16 vCPUs (Intel Xeon).", "PBEsol points that relax a cluster, with the search for lower states (first steps chosen on PET-MAD-S v1.6.0, corrected to them), in the DFT code (87 atoms): 274 s on 16 vCPUs (Intel Xeon).", "r²SCAN+rVV10 single points of a cluster lifted off its slab, with the search for lower states, in the DFT code (3 atoms): 424 s on 8 vCPUs (AMD EPYC)."]}